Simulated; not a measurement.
{"material": "amorphous As₅₃Te₂₉.₆Se₁₇.₄", "family": "chalcogenide glasses", "design": {"Ge": 0, "As": 53, "Sb": 0, "Si": 0, "Ga": 0, "chalcogens": {"Te": 63, "Se": 37}}, "nominal_atomic_percent": {"As": 53, "Te": 29.61, "Se": 17.39}, "method": "One small cell of this glass, which a learned potential quenched from the melt. r²SCAN-D3 in the DFT code relaxed the atoms without spin, in a cell whose volume the potential had set, and HSE06 was run on the result. A gap lies between a cell's highest filled and lowest empty levels at Γ. The gap without tail states leaves about four orbitals per hundred atoms out of each band. The formation energy is from the elements' crystals, with no correction. The quench is many orders of magnitude faster than any real melt's, and the glass has no hydrogen or pores, so a deposited film may be denser or lighter. This composition may crystallise or unmix when it is really melted. In tests r²SCAN-D3 lowered the potential's resting cells by 20 to 75 meV/atom, so the potential's structures are approximate.", "check_against_measurements": "None of these values has been checked against measurements.", "atoms_in_the_cell": {"As": 42, "Se": 14, "Te": 24}, "shows_crystalline_order": false, "formation_energy_ev_per_atom": 0.078, "r2scan_gap_ev": 0.584, "r2scan_gap_without_tail_states_ev": 1.063, "hse06_gap_ev": 0.849, "hse06_gap_without_tail_states_ev": 1.405, "relaxation": {"converged": true, "steps": 19, "energy_change_ev": -2.261, "largest_force_left_ev_per_angstrom": 0.055}, "structure_from_the_learned_potential": {"cubic_cell_side_angstrom": 13.523, "positions_angstrom": {"As": [[12.68, 8.644, 2.42], [4.895, 3.263, 10.939], [7.242, 12.997, 3.354], [13.026, 12.346, 12.591], [2.021, 4.865, 5.522], [8.01, 8.422, 6.964], [5.702, 13.47, 6.773], [4.647, 5.513, 12.019], [4.645, 3.156, 7.397], [7.529, 9.957, 8.86], [5.069, 1.667, 12.833], [10.308, 7.691, 7.705], [0.676, 11.831, 3.085], [10.028, 3.738, 7.735], [11.139, 9.996, 8.171], [3.677, 0.93, 7.844], [3.853, 3.237, 5.059], [12.547, 9.115, 11.545], [6.498, 5.37, 0.116], [0.631, 3.443, 7.111], [1.255, 4.177, 12.003], [4.896, 8.265, 5.271], [4.41, 6.723, 7.196], [2.882, 5.052, 0.177], [1.811, 11.47, 12.932], [11.892, 4.651, 4.519], [6.788, 2.247, 6.496], [7.261, 7.95, 12.984], [0.314, 1.032, 13.371], [7.515, 2.0, 13.379], [2.549, 0.98, 5.611], [12.416, 6.667, 11.028], [9.596, 12.089, 5.67], [11.381, 10.308, 5.689], [1.385, 9.069, 12.321], [9.237, 2.526, 3.914], [10.99, 7.983, 0.733], [6.699, 12.151, 1.068], [5.9, 4.983, 4.655], [12.657, 2.414, 5.368], [7.412, 8.603, 1.856], [8.674, 10.616, 1.098]], "Se": [[7.787, 10.947, 4.563], [8.586, 10.011, 12.313], [4.631, 6.62, 3.468], [10.896, 1.661, 6.811], [12.738, 5.25, 7.547], [1.438, 6.179, 10.686], [12.279, 10.979, 1.928], [7.963, 2.528, 8.536], [4.39, 13.213, 4.726], [2.588, 2.682, 10.627], [9.328, 4.869, 5.759], [10.863, 3.676, 2.552], [8.003, 4.123, 12.272], [2.53, 12.2, 10.785]], "Te": [[8.74, 12.237, 8.202], [3.702, 8.365, 9.152], [4.751, 10.521, 1.704], [2.532, 9.423, 5.073], [6.963, 3.392, 2.829], [3.63, 2.862, 1.352], [0.827, 4.563, 3.257], [8.216, 0.254, 11.503], [11.433, 2.075, 13.009], [5.598, 13.036, 11.015], [1.49, 8.217, 1.286], [9.746, 6.756, 10.078], [9.673, 0.212, 2.619], [13.52, 9.362, 9.054], [6.823, 6.437, 8.213], [11.52, 1.795, 10.286], [11.922, 5.678, 13.426], [13.515, 13.232, 10.129], [13.257, 12.14, 5.583], [9.411, 7.132, 2.68], [0.349, 0.838, 2.46], [4.83, 9.01, 12.852], [0.808, 7.626, 6.207], [5.069, 10.55, 8.128]]}}, "structure_relaxed_by_dft": {"cubic_cell_side_angstrom": 13.523, "positions_angstrom": {"As": [[13.244, 8.489, 2.644], [5.087, 2.942, 11.169], [7.275, 12.902, 3.486], [12.816, 12.272, 12.494], [1.861, 5.096, 5.377], [8.104, 8.463, 6.996], [5.557, 13.442, 6.375], [5.047, 5.105, 12.383], [4.432, 3.101, 7.364], [7.482, 10.008, 8.83], [4.911, 1.313, 12.977], [10.402, 7.865, 7.78], [0.724, 12.168, 3.254], [9.858, 3.646, 7.759], [11.216, 10.219, 8.241], [3.463, 0.775, 7.515], [3.575, 3.375, 5.051], [12.811, 9.085, 11.422], [6.883, 5.01, 0.481], [0.609, 3.725, 7.038], [1.623, 4.391, 11.81], [4.922, 8.673, 5.977], [4.375, 6.779, 7.495], [3.058, 4.945, 0.24], [1.697, 11.643, 12.806], [11.585, 4.948, 4.764], [6.52, 2.286, 6.306], [7.534, 8.074, 13.066], [0.091, 0.948, 13.271], [7.376, 1.537, 13.499], [2.398, 1.09, 5.295], [12.393, 6.686, 10.897], [9.698, 12.106, 5.662], [11.593, 10.492, 5.807], [1.618, 9.219, 12.273], [9.144, 2.483, 3.807], [11.497, 8.134, 0.915], [6.779, 12.101, 1.229], [5.727, 4.916, 4.352], [12.649, 2.761, 5.292], [7.573, 8.597, 1.995], [8.803, 10.641, 1.38]], "Se": [[7.994, 10.809, 4.55], [9.059, 9.881, 12.601], [4.815, 6.583, 3.192], [10.96, 1.755, 6.711], [12.537, 5.421, 7.532], [1.784, 6.217, 10.259], [12.57, 10.856, 2.216], [7.778, 2.474, 8.34], [4.281, 13.499, 4.288], [2.765, 2.65, 10.665], [9.257, 4.858, 5.773], [10.803, 3.679, 2.653], [8.143, 3.631, 12.484], [2.351, 12.459, 10.632]], "Te": [[8.552, 12.313, 8.04], [3.64, 8.073, 9.728], [4.728, 10.538, 1.699], [2.504, 9.376, 5.306], [6.697, 3.113, 2.519], [3.35, 2.552, 1.224], [0.652, 4.826, 3.094], [7.799, 13.155, 11.539], [11.364, 2.265, 12.728], [5.442, 13.062, 10.156], [1.83, 8.216, 1.153], [9.825, 7.148, 10.236], [9.663, 0.181, 2.622], [0.195, 9.599, 8.884], [6.904, 6.354, 8.071], [10.482, 0.823, 10.53], [12.0, 5.823, 13.352], [13.209, 13.112, 10.011], [13.322, 12.512, 5.795], [9.775, 7.43, 2.757], [13.11, 0.863, 2.355], [5.122, 9.169, 12.804], [0.838, 7.642, 6.753], [4.983, 10.41, 8.033]]}}, "run_times": ["a learned potential's quench at 0.5 K/ps in LAMMPS, 4 melts to a run, 4 runs (400 atoms): 6,664 to 7,097 s each on 4 vCPUs (AMD EPYC).", "a learned potential's quench of 6 small cells in LAMMPS (80 atoms): 244 s on 4 vCPUs (AMD EPYC).", "r²SCAN-D3 relaxation, 6 runs (79 to 80 atoms): 168 to 362 s each on 16 vCPUs (AMD EPYC).", "r²SCAN-D3 single point, 6 runs (79 to 80 atoms): 10 to 21 s each on 16 vCPUs (AMD EPYC, Intel Xeon).", "HSE06 single point, 6 runs (79 to 80 atoms): 39 to 60 s each on 16 vCPUs (AMD EPYC, Intel Xeon)."]}